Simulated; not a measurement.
{"series": "Local modes of Si_Hf–Sr_Hf(-2) across hosts", "what_changes": "the host", "about": "These values are gathered from the members' own records, and the series may have further members that aren't given here. A pair of members is compared in the methods that have both. The methods disagree on it if two put it in opposite orders, each by more than any stated margin, and it's otherwise too close to tell if one is within that margin. Signs are counted likewise. A percentage is null where the mean size is within the margin. Agreement between methods doesn't show that they're right.", "quantities": [{"quantity": "the harmonic wavenumber of the highest local vibrational mode of the defect's light atoms and their neighbours, in cm⁻¹", "methods_and_checks": ["Plane-wave PAW DFT in VASP, by finite displacements, in cells of 64 to 224 sites. Each method relaxes the defect itself, on one fixed lattice. A mode counts as local only outside the host's phonon bands, so a defect with none may still vibrate faster than one whose mode lies in a gap between them. Another method's value is for the mode that is highest in r²SCAN, though it may not be that method's own highest. It's r²SCAN's value times their ratio, which may be from a smaller cell or fewer k-points. A small v is a vacancy. For modes of heavier atoms, r²SCAN passed a check against 45 measured lines in semiconductors, with none in an oxide. It found no mode for one. Its harmonic values of the rest were 2.0% off on average and 9% at worst, and its changes between defects in one host were 8% off, with the right sign in 269 of the 270 that were over 3%. HSE06 was about 2% off, and PBEsol and RPBE 3 to 4% too low."], "members": [{"member": "Hf₀.₅Zr₀.₅O₂ in hafnia's polar orthorhombic form, with Hf and Zr in alternate (001) planes", "note": "In r²SCAN it lies 13% above the host's phonon bands. The light atom with the largest share is Si (22%), which is nearest to O at 1.66 Å and O at 1.66 Å.", "r²SCAN": 885.0, "HSE06": 891.0, "PBEsol": 847.0, "RPBE": 854.0}, {"member": "monoclinic HfO₂", "note": "In r²SCAN it lies 20% above the host's phonon bands. The light atom with the largest share is Si (18%), which is nearest to O at 1.62 Å and O at 1.66 Å.", "r²SCAN": 986.0, "HSE06": 987.0, "PBEsol": 956.0, "RPBE": 966.0}, {"member": "polar orthorhombic HfO₂", "note": "In r²SCAN it lies 12% above the host's phonon bands. The light atom with the largest share is Si (22%), which is nearest to O at 1.66 Å and O at 1.66 Å.", "r²SCAN": 883.0, "HSE06": 891.0, "PBEsol": 846.0, "RPBE": 851.0}], "agreement": {"margin": 10.0, "all methods": {"on_each_member's_sign": {"agree": 3, "disagree": 0}, "on_each_pair's_order": {"agree": 2, "disagree": 0, "too_close_to_tell": 1}}, "HSE06 against r²SCAN": {"on_each_member's_sign": {"agree": 3, "disagree": 0}, "on_each_pair's_order": {"agree": 2, "disagree": 0, "too_close_to_tell": 1}, "mean_difference": 5.0, "mean_absolute_difference_as_percent_of_the_mean_size": 0.5, "mean_absolute_difference_in_changes_between_members_as_percent_of_their_mean_size": 6.8}, "PBEsol against r²SCAN": {"on_each_member's_sign": {"agree": 3, "disagree": 0}, "on_each_pair's_order": {"agree": 2, "disagree": 0, "too_close_to_tell": 1}, "mean_difference": -35.0, "mean_absolute_difference_as_percent_of_the_mean_size": 3.8, "mean_absolute_difference_in_changes_between_members_as_percent_of_their_mean_size": 7.8}, "RPBE against r²SCAN": {"on_each_member's_sign": {"agree": 3, "disagree": 0}, "on_each_pair's_order": {"agree": 2, "disagree": 0, "too_close_to_tell": 1}, "mean_difference": -27.7, "mean_absolute_difference_as_percent_of_the_mean_size": 3.0, "mean_absolute_difference_in_changes_between_members_as_percent_of_their_mean_size": 11.7}}}]}